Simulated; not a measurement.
{"formula": "Ra2HOAt", "space_group": "C2/m", "property": "effective masses", "method": {"name": "r²SCAN+rVV10 without spin–orbit coupling or phonons, as the bare bands' conductivity masses, averaged over each edge's carriers at 300 K", "program": "The DFT code and BoltzTraP2 26.3.1"}, "notes": ["A carrier's mass is the harmonic mean over directions.", "The distance to the next band is the least at one k-point, among the states within 0.1 eV of the edge.", "Spin–orbit coupling on its heavy atoms can change the masses markedly.", "Coordinates of k are in the reciprocal axes of the conventional cell.", "The remaining notes are on the crystal's structure and ground state.", "Nearly all the compounds of At and Ra from which the hull is built are copies of like elements' compounds, so a missing competing phase is likelier than usual.", "Spin–orbit coupling, left out unless a result names it, is strong in At. In our r²SCAN tests it raised four astatides' formation energies by 0.2 eV per At atom, lowered KAtF₄'s by as much, and narrowed the astatides' gaps by up to 0.9 eV.", "The gap in r²SCAN+rVV10 is typically 20 to 30% too narrow, by our tests."], "caution": "Some of these results are doubtful; see the notes after them.", "values": {"electron_mass_mₑ": 0.77, "electron_masses_by_direction_mₑ": {"at 12° from a": 0.54, "along b": 0.64, "at 12° from the normal to the ab plane": 2.1}, "electron_density_of_states_mass_mₑ": 0.89, "effective_density_of_conduction_states_at_300_K_per_cm3": 2.1e+19, "conduction_bottom_at": "zone-boundary point k = (0, 0, 0.5)", "distance_to_the_next_conduction_band_eV": 0.23, "hole_mass_mₑ": 3.3, "hole_masses_by_direction_mₑ": {"along b": 1.8, "along a": 3.2, "normal to the ab plane": 29}, "hole_density_of_states_mass_mₑ": 4.8, "effective_density_of_valence_states_at_300_K_per_cm3": 2.6e+20, "valence_top_at": "zone-boundary point k = (0.5, 0.5, −0.5)", "distance_to_the_next_valence_band_eV": 0.17}, "structure": {"cell": {"a": 14.638, "b": 4.487, "c": 10.971, "beta": 119}, "sites": [["Ra", "4i", 0.0395, 0, 0.3044], ["Ra", "4i", 0.3508, 0, 0.9445], ["O", "4i", 0.4667, 0, 0.825], ["H", "4i", 0.1488, 0, 0.9265], ["At", "4i", 0.3307, 0, 0.3615]], "relaxed_in": "r²SCAN+rVV10", "starting_structure": "a guess, made by putting other elements into another crystal's structure, with its cell estimated from like compounds, by learned potentials and a fit to DFT's volumes"}, "ground_state": {"method": "r²SCAN+rVV10", "program": "dft", "energy_above_hull_meV_per_atom": 0, "magnetic_order": "none"}, "notes_on_the_results": {"on_the_method": {"known_error": "We have no test on bands as narrow as its holes', whose masses depend strongly on the functional, and whose real carriers often hop as small polarons."}}, "run_times": {"this_property": ["r²SCAN+rVV10 single point with band energies, 5 runs (10 atoms, 30 k-points): from 9 s (bands at 55 k-points) to 52 s (bands at 320 k-points) on 16 vCPUs, summing to 2.8 min.", "r²SCAN+rVV10 single point with band energies (10 atoms, 30 k-points, bands at 24 k-points): 59 s on 4 vCPUs (Intel Xeon).", "BoltzTraP2, band interpolation and Boltzmann transport (10 atoms, 5 bands, 515 irreducible k-points): 23 s on 4 vCPUs (Intel Xeon).", "Together these used 50 vCPU-minutes."]}}